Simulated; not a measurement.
{"film": "amorphous Ga₂O₃", "defect": "one added F", "series": "Added F atoms in amorphous Ga₂O₃, from site to site", "method": "Plane-wave PAW DFT in our DFT code, at the one k-point (¼, ¼, ¼) and at the film's own fixed lattice. r²SCAN found the structures, with the middle of a smooth cutoff at 330 eV in the searches and then at 540 eV. HSE06, DD-PBE0 and HISS are single points at those structures, at 510 eV. DD-PBE0 has 1/ε∞ = 0.307 of exact exchange, by the film's calculated ε∞, and HISS is a double range-separated hybrid. An even number of electrons was relaxed without spin, and then tested for a lower magnetic state in r²SCAN, but not in the hybrids. \"HSE06, relaxed\" is no single point, but has each structure converged again in HSE06. At each charge DFT relaxed starting structures about the site. Where a first round of those gave a form of the wanted sort, with an even number of electrons, a learned potential proposed more. The lowest form of that sort was taken, which needn't be the lowest in the cell. Where hops were searched, it then settled, step by step, into any lower minimum that it reaches with its charge kept, either over less than 0.2 eV or, if that minimum is no hop away, by a way no higher than its lowest hop. The film wasn't annealed about it. Only the ion F⁻ was searched, between the film's atoms or in the place of an O that it pushes out. The first starts lay within about 3.5 Å of the chosen O, and were followed wherever they relaxed to. A hop moves the defect by over 1.5 Å, or changes which anions are bonded to each other. It keeps its charge all the way, and in r²SCAN has a barrier back of at least 0.15 eV. Ways on which the charge leaves for a band weren't aimed at, and don't count. A move of under 2.5 Å counts only if the ion both loses a metal and gains one. Changing places with an O was hardly searched. A hop may only cross the void that it's in, and leaving that can take several times as much, so the lowest doesn't show how mobile it is. A hop's barrier is r²SCAN's highest saddle over the start, with no zero-point energy or correction for images. Where it has several, those within 0.1 eV of that one were tested too, and some lower ones, as where its prefactor is large. Its rate adds the waiting time over any of them that lengthens the wait by a quarter or more in some method. An untested one may still be the slowest. A rate is along that one way, and counts no time in any minimum but the start. A hop's end may fall further. A single hop may be undone, so these aren't the activation energies of diffusion. Climbing-image nudged elastic bands (NEBs) ran towards the likeliest neighbouring minima. A saddle was sought at each hump, and any that converged was relaxed down both sides, until saddles, or NEBs with no hump, joined the two ends, or a few rounds had run. The lowest hops found are given, with each sort of end in turn. Rates are from harmonic transition-state theory with quantum modes and no thermal expansion, times Skodje and Truhlar's tunnelling factor for a parabolic barrier. A prefactor is one saddle's rate divided by exp(−barrier/kT), so it includes the zero-point energy, which the barrier leaves out. Every method's rate has r²SCAN's prefactor, in which any other mode within 15 cm⁻¹ of zero counts as 15. The modes are the whole cell's, at the lower cutoff. Structures and charges are r²SCAN's. A way that was still unjoined after a few rounds of NEBs was dropped, unless those put it under every joined hop, in which case more were run. In, Ga and Zn count as bonded to O, F or N within 2.65, 2.35 and 2.5 Å, and to Cl within 0.35 more. Two anions are bonded within 2.1 Å, or 2.3 with Cl. A metal's count of O leaves out an added O₂. Its bond to O is broken or made if it passes that length by 0.15 Å on both sides.", "film's_making": "The film is modelled by 8 cubic, periodic and stoichiometric cells of 180 atoms, with no surface and no hydrogen of their own. A learned potential cooled each from a melt, at 10 K/ps from 1,900 to 700 K, at no pressure. r²SCAN relaxed the cells to zero pressure, though a cube keeps a shear stress of about 1 GPa, and aged them: it put a vacancy (neutral, and +2) or a proton at each O, or a hydride beside each metal atom, relaxed, undid that and relaxed again, and kept any form that was over 0.04 eV lower with no O–O or metal–metal bond. A wider search can still find lower ones. A sputtered or ALD film isn't made so, and its structure may differ.", "known_errors": "At 14 sites of seven such defects in two compositions, r²SCAN's search was repeated with about twice the starts and paths. Two, of F and Cl in an O's place, found lower starts and hadn't ended. Of the others' 14 lowest barriers, eight stayed within 0.05 eV, and six fell, by 3 to 23%, so a lower hop is often missed. Converged again in cells four times as large, in r²SCAN at the lower cutoff, 13 barriers moved by 0.06 eV (root mean square; 4% of their mean), and one of them by about 20%. Another, which moves 26 atoms, didn't converge there. At the same structures, 94 r²SCAN barriers, none of them O₂'s, differed in VASP by 0.05 eV (root mean square; 4% of their mean), and the oxide ion's by 9%. Against the RPA at the same structures, 131 barriers of F, Cl, N₂ and the oxide ion differed by 8% in r²SCAN, 4% in HSE06, 5% in DD-PBE0 and 14% in HISS (root mean squares, over their mean of 1.3 eV). These defects' prefactors weren't tested, and nor was the harmonic approximation.", "lab_check": "We know of no measured barrier or rate that is surely this defect's, so these values are unchecked.", "cell": {"atoms": "Ga72 O108", "side_Å": 12.91, "film's_density_g/cm³": 5.26}, "site": "cell 6, site 112, an O that was chosen at random, apart from its cell's others", "charges": [{"charge": "−1", "start": {"it_is": "a fluoride ion", "its_anions": [{"atom": "F", "its_metals_(and_how_many_O_each_has)": "Ga at 2.00 Å (4 O), Ga at 2.14 Å (4 O)", "Bader_charge_e": -0.8}]}, "search": "21 relaxations at neighbouring places, 20 NEBs and 10 saddles, some of which may be the same", "hops": [{"hop": "F moves to another place", "its_move_Å": 2.9, "its_metals": {"kept": "none", "lost": "Ga2", "gained": "Ga2"}, "saddles_on_the_way": 2, "film's_change": {"furthest_move": "F by 2.90 Å", "move_over_0.5_Å": "1 F, 2 O and 1 Ga", "bonds_broken": "3 Ga–O", "bonds_made": "1 Ga–O"}, "saddle": {"its_unstable_mode_moves_most": "F", "its_anions": [{"atom": "F", "its_metals_(and_how_many_O_each_has)": "Ga at 1.84 Å (3 O)", "Bader_charge_e": -0.81}], "atoms_within_3.5_Å_of_the_moving_F_xyz": "F 0.00 0.00 0.00; Ga 0.54 0.34 1.73; O 1.90 -0.89 1.48; O -1.11 0.27 -2.32; O -0.49 1.79 2.02; O 1.49 0.65 -2.36; O -2.49 1.47 -0.18; Ga 2.36 1.47 -0.97; O -0.18 -1.07 2.76; Ga -0.05 1.87 -2.33; Ga 0.33 -0.80 -2.90; O 0.89 2.76 -0.93; Ga -2.76 -0.12 -1.38; O 1.33 -2.07 -1.90; Ga -2.25 1.42 1.64; O 2.90 1.63 0.78", "imaginary_wavenumber_cm⁻¹": 90}, "end": {"it_is": "a fluoride ion", "its_anions": [{"atom": "F", "its_metals_(and_how_many_O_each_has)": "Ga at 1.98 Å (5 O), Ga at 2.00 Å (4 O)", "Bader_charge_e": -0.8}]}, "end_over_the_start_eV": {"r²SCAN": 0.95, "HSE06": 0.88, "DD-PBE0": 0.83, "HISS": 0.74, "HSE06, relaxed": 0.88}, "barrier_eV": {"r²SCAN": 1.26, "HSE06": 1.15, "DD-PBE0": 1.09, "HISS": 0.94, "HSE06, relaxed": 1.15}, "barrier's_range_across_methods": {"eV": 0.32, "percent_of_their_mean": 28}, "zero-point_change_eV": 0.06, "other_saddles_that_slow_it": [{"over_r²SCAN's_highest_eV": {"r²SCAN": -0.21, "HSE06": -0.16, "DD-PBE0": -0.13, "HISS": -0.04}, "imaginary_wavenumber_cm⁻¹": 47, "zero-point_change_eV": 0.02, "prefactor_THz": {"100 °C": 8.9, "250 °C": 11.0, "400 °C": 13.0}}], "rates": {"100 °C": {"prefactor_THz": 4.4, "log10_of_the_rate_per_second": {"r²SCAN": -4.4, "HSE06": -2.9, "DD-PBE0": -2.1, "HISS": -0.2, "HSE06, relaxed": -2.9}, "range_in_decades": 4.2}, "250 °C": {"prefactor_THz": 7.0, "log10_of_the_rate_per_second": {"r²SCAN": 0.7, "HSE06": 1.8, "DD-PBE0": 2.3, "HISS": 3.7, "HSE06, relaxed": 1.7}, "range_in_decades": 3.0}, "400 °C": {"prefactor_THz": 8.6, "log10_of_the_rate_per_second": {"r²SCAN": 3.5, "HSE06": 4.3, "DD-PBE0": 4.7, "HISS": 5.7, "HSE06, relaxed": 4.3}, "range_in_decades": 2.3}}, "notes": ["Its rates count the other saddle given too, while the barrier and the prefactor beside them are those of r²SCAN's highest alone. A height over it is from single points at both saddles, as the search left them, with spin tested only at a narrow gap. Relaxed HSE06 takes HSE06's."]}, {"hop": "F moves to another place", "its_move_Å": 4.1, "its_metals": {"kept": "none", "lost": "Ga2", "gained": "Ga"}, "saddles_on_the_way": 1, "film's_change": {"furthest_move": "F by 4.10 Å", "move_over_0.5_Å": "1 F and 2 O", "bonds_broken": "1 Ga–O"}, "saddle": {"its_unstable_mode_moves_most": "F", "its_anions": [{"atom": "F", "its_metals_(and_how_many_O_each_has)": "Ga at 2.09 Å (4 O), Ga at 2.19 Å (4 O)", "Bader_charge_e": -0.81}], "atoms_within_3.5_Å_of_the_moving_F_xyz": "F 0.00 0.00 0.00; Ga -0.49 -1.98 -0.43; Ga 1.74 -0.24 -1.32; O 0.25 -1.21 -1.98; O 0.58 0.54 2.33; Ga -0.85 0.34 -2.32; O 0.20 -2.24 1.26; O 0.34 1.85 -1.79; O 2.43 1.20 -0.15; Ga 1.15 2.75 -0.35; O -2.18 1.41 -1.52; Ga 0.05 -1.23 2.79; Ga 2.29 0.99 1.79; O -2.32 -1.93 -0.84", "imaginary_wavenumber_cm⁻¹": 137}, "end": {"it_is": "a fluoride ion", "its_anions": [{"atom": "F", "its_metals_(and_how_many_O_each_has)": "Ga at 1.83 Å (4 O)", "Bader_charge_e": -0.78}]}, "end_over_the_start_eV": {"r²SCAN": 0.75, "HSE06": 0.67, "DD-PBE0": 0.63, "HISS": 0.56, "HSE06, relaxed": 0.68}, "barrier_eV": {"r²SCAN": 1.76, "HSE06": 1.79, "DD-PBE0": 1.83, "HISS": 1.93, "HSE06, relaxed": 1.8}, "barrier's_range_across_methods": {"eV": 0.17, "percent_of_their_mean": 9}, "zero-point_change_eV": -0.02, "rates": {"100 °C": {"prefactor_THz": 3.2, "log10_of_the_rate_per_second": {"r²SCAN": -11.3, "HSE06": -11.7, "DD-PBE0": -12.2, "HISS": -13.6, "HSE06, relaxed": -11.8}, "range_in_decades": 2.3}, "250 °C": {"prefactor_THz": 2.8, "log10_of_the_rate_per_second": {"r²SCAN": -4.5, "HSE06": -4.8, "DD-PBE0": -5.2, "HISS": -6.2, "HSE06, relaxed": -4.9}, "range_in_decades": 1.6}, "400 °C": {"prefactor_THz": 2.7, "log10_of_the_rate_per_second": {"r²SCAN": -0.8, "HSE06": -1.0, "DD-PBE0": -1.3, "HISS": -2.0, "HSE06, relaxed": -1.0}, "range_in_decades": 1.3}}}]}], "note_on_the_runs": "A run of rough relaxations has up to four, with the time of all and the steps of the longest.", "run_times": ["rough r²SCAN relaxations of a search, in our DFT code, 6 runs (181 atoms): 273 to 1,228 s each on 4 vCPUs (AMD EPYC, Intel Xeon).", "rough r²SCAN bands, with their saddles and descents, in our DFT code, 20 runs (181 atoms): 197 to 5,054 s each on 4 vCPUs (AMD EPYC, Intel Xeon).", "r²SCAN saddle search and single point, in our DFT code, 2 runs (181 atoms): 443 to 551 s each on 8 vCPUs (Intel Xeon).", "single points in HSE06, DD-PBE0, HISS, with the search for lower states, in our DFT code (181 atoms): 46 s on one H100.", "HSE06 saddle search and single point, in our DFT code, 2 runs (181 atoms): 752 to 1,362 s each on 16 vCPUs (AMD EPYC).", "r²SCAN relaxation and single point, in our DFT code, 2 runs (181 atoms): 410 to 520 s each on 8 vCPUs (Intel Xeon).", "single points in HSE06, DD-PBE0, HISS, with the search for lower states, in our DFT code, 3 runs (181 atoms): 924 to 1,036 s each on 16 vCPUs (AMD EPYC, Intel Xeon).", "HSE06 relaxation and single point, in our DFT code (181 atoms): 420 s on 16 vCPUs (AMD EPYC).", "the whole cell's rough r²SCAN force constants, by finite differences, in our DFT code, 3 runs (181 atoms): 13,402 to 17,117 s each on 4 vCPUs (AMD EPYC).", "HSE06 relaxation and single point, in our DFT code (181 atoms): 22 s on one H100.", "the whole cell's rough r²SCAN force constants, by finite differences, in our DFT code (181 atoms): 248 s on one H100.", "single points in r²SCAN, HSE06, DD-PBE0, HISS, with the search for lower states, in our DFT code, 2 runs (181 atoms): 43 to 59 s each on one H100."]}